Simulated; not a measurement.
{"series": "Grain boundaries in TiN (rock salt): symmetric tilt about [-111]", "what_changes": "the tilt angle, which is 0° on (110)", "about": "These values are gathered from the members' own records, and the series may have further members that aren't given here. A pair of members is compared in the methods that have both. The methods disagree on it if two put it in opposite orders, each by more than any stated margin, and it's otherwise too close to tell if one is within that margin. Signs are counted likewise. A percentage is null where the mean size is within the margin. Agreement between methods doesn't show that they're right.", "quantities": [{"quantity": "the boundary's energy, in J/m²", "methods_and_checks": [{"for": ["17.9°, Σ31 (651)[-111] symmetric tilt boundary", "21.8°, Σ21 (541)[-111] symmetric tilt boundary", "27.8°, Σ13 (431)[-111] symmetric tilt boundary", "38.2°, Σ7 (321)[-111] symmetric tilt boundary", "46.8°, Σ19 (532)[-111] symmetric tilt boundary"], "about": "DFT at 0 K in the DFT code, on the lowest form that a search with potentials found, but for any that was set aside. r²SCAN relaxed it, and PBEsol and RPBE are single points, scaled to their own bulk volumes. The boundary has the crystal's own composition. The parted faces keep the boundary's repeat, with no larger reconstruction, and may keep part of the boundary. A larger repeat or a further search may find a weaker cut. Our energies of conducting compounds' boundaries have no lab check, as we found no usable measurement."}, {"for": ["60°, Σ3 (112)[1-10] symmetric tilt boundary"], "about": "DFT at 0 K in the DFT code, on the lowest form that a search with potentials found, but for any that was set aside. r²SCAN relaxed it, and PBEsol and RPBE are single points, scaled to their own bulk volumes. The boundary has the crystal's own composition. The parted faces keep the boundary's repeat, or a small multiple of it, with no larger reconstruction, and may keep part of the boundary. A larger repeat or a further search may find a weaker cut. Our energies of conducting compounds' boundaries have no lab check, as we found no usable measurement."}], "members": [{"member": "17.9°, Σ31 (651)[-111] symmetric tilt boundary", "r²SCAN": 2.243, "PBEsol": 2.32, "RPBE": 1.904}, {"member": "21.8°, Σ21 (541)[-111] symmetric tilt boundary", "r²SCAN": 2.4, "PBEsol": 2.485, "RPBE": 2.038}, {"member": "27.8°, Σ13 (431)[-111] symmetric tilt boundary", "r²SCAN": 2.48, "PBEsol": 2.579, "RPBE": 2.092}, {"member": "38.2°, Σ7 (321)[-111] symmetric tilt boundary", "r²SCAN": 2.45, "PBEsol": 2.554, "RPBE": 2.13}, {"member": "46.8°, Σ19 (532)[-111] symmetric tilt boundary", "r²SCAN": 2.595, "PBEsol": 2.732, "RPBE": 2.219}, {"member": "60°, Σ3 (112)[1-10] symmetric tilt boundary", "r²SCAN": 2.389, "PBEsol": 2.46, "RPBE": 2.096}], "agreement": {"margin": 0.02, "all methods": {"on_each_member's_sign": {"agree": 6, "disagree": 0}, "on_each_pair's_order": {"agree": 12, "disagree": 2, "too_close_to_tell": 1}}, "PBEsol against r²SCAN": {"on_each_member's_sign": {"agree": 6, "disagree": 0}, "on_each_pair's_order": {"agree": 14, "disagree": 0, "too_close_to_tell": 1}, "mean_difference": 0.0955, "mean_absolute_difference_as_percent_of_the_mean_size": 3.9, "mean_absolute_difference_in_changes_between_members_as_percent_of_their_mean_size": 20.4}, "RPBE against r²SCAN": {"on_each_member's_sign": {"agree": 6, "disagree": 0}, "on_each_pair's_order": {"agree": 12, "disagree": 1, "too_close_to_tell": 2}, "mean_difference": -0.346, "mean_absolute_difference_as_percent_of_the_mean_size": 14.3, "mean_absolute_difference_in_changes_between_members_as_percent_of_their_mean_size": 32.0}}}, {"quantity": "the work of separation, in J/m²", "methods_and_checks": [{"for": ["17.9°, Σ31 (651)[-111] symmetric tilt boundary", "21.8°, Σ21 (541)[-111] symmetric tilt boundary", "27.8°, Σ13 (431)[-111] symmetric tilt boundary", "38.2°, Σ7 (321)[-111] symmetric tilt boundary", "46.8°, Σ19 (532)[-111] symmetric tilt boundary"], "about": "DFT at 0 K in the DFT code, on the lowest form that a search with potentials found, but for any that was set aside. r²SCAN relaxed it, and PBEsol and RPBE are single points, scaled to their own bulk volumes. The boundary has the crystal's own composition. The parted faces keep the boundary's repeat, with no larger reconstruction, and may keep part of the boundary. A larger repeat or a further search may find a weaker cut. Our energies of conducting compounds' boundaries have no lab check, as we found no usable measurement."}, {"for": ["60°, Σ3 (112)[1-10] symmetric tilt boundary"], "about": "DFT at 0 K in the DFT code, on the lowest form that a search with potentials found, but for any that was set aside. r²SCAN relaxed it, and PBEsol and RPBE are single points, scaled to their own bulk volumes. The boundary has the crystal's own composition. The parted faces keep the boundary's repeat, or a small multiple of it, with no larger reconstruction, and may keep part of the boundary. A larger repeat or a further search may find a weaker cut. Our energies of conducting compounds' boundaries have no lab check, as we found no usable measurement."}], "members": [{"member": "17.9°, Σ31 (651)[-111] symmetric tilt boundary", "r²SCAN": 2.59, "PBEsol": 2.66, "RPBE": 1.72}, {"member": "21.8°, Σ21 (541)[-111] symmetric tilt boundary", "r²SCAN": 2.62, "PBEsol": 2.74, "RPBE": 1.8}, {"member": "27.8°, Σ13 (431)[-111] symmetric tilt boundary", "r²SCAN": 2.51, "PBEsol": 2.62, "RPBE": 1.69}, {"member": "38.2°, Σ7 (321)[-111] symmetric tilt boundary", "r²SCAN": 2.92, "PBEsol": 3.08, "RPBE": 2.06}, {"member": "46.8°, Σ19 (532)[-111] symmetric tilt boundary", "r²SCAN": 2.78, "PBEsol": 2.92, "RPBE": 1.97}, {"member": "60°, Σ3 (112)[1-10] symmetric tilt boundary", "r²SCAN": 3.14, "PBEsol": 3.34, "RPBE": 2.26}], "agreement": {"margin": 0.04, "all methods": {"on_each_member's_sign": {"agree": 6, "disagree": 0}, "on_each_pair's_order": {"agree": 13, "disagree": 0, "too_close_to_tell": 2}}, "PBEsol against r²SCAN": {"on_each_member's_sign": {"agree": 6, "disagree": 0}, "on_each_pair's_order": {"agree": 13, "disagree": 0, "too_close_to_tell": 2}, "mean_difference": 0.133, "mean_absolute_difference_as_percent_of_the_mean_size": 4.8, "mean_absolute_difference_in_changes_between_members_as_percent_of_their_mean_size": 19.1}, "RPBE against r²SCAN": {"on_each_member's_sign": {"agree": 6, "disagree": 0}, "on_each_pair's_order": {"agree": 13, "disagree": 0, "too_close_to_tell": 2}, "mean_difference": -0.843, "mean_absolute_difference_as_percent_of_the_mean_size": 30.6, "mean_absolute_difference_in_changes_between_members_as_percent_of_their_mean_size": 12.6}}}, {"quantity": "the excess volume, in Å³/Å²", "methods_and_checks": [{"for": ["17.9°, Σ31 (651)[-111] symmetric tilt boundary", "21.8°, Σ21 (541)[-111] symmetric tilt boundary", "27.8°, Σ13 (431)[-111] symmetric tilt boundary", "38.2°, Σ7 (321)[-111] symmetric tilt boundary", "46.8°, Σ19 (532)[-111] symmetric tilt boundary"], "about": "DFT at 0 K in the DFT code, on the lowest form that a search with potentials found, but for any that was set aside. r²SCAN relaxed it, and PBEsol and RPBE are single points, scaled to their own bulk volumes. The boundary has the crystal's own composition. The parted faces keep the boundary's repeat, with no larger reconstruction, and may keep part of the boundary. A larger repeat or a further search may find a weaker cut. Our energies of conducting compounds' boundaries have no lab check, as we found no usable measurement."}, {"for": ["60°, Σ3 (112)[1-10] symmetric tilt boundary"], "about": "DFT at 0 K in the DFT code, on the lowest form that a search with potentials found, but for any that was set aside. r²SCAN relaxed it, and PBEsol and RPBE are single points, scaled to their own bulk volumes. The boundary has the crystal's own composition. The parted faces keep the boundary's repeat, or a small multiple of it, with no larger reconstruction, and may keep part of the boundary. A larger repeat or a further search may find a weaker cut. Our energies of conducting compounds' boundaries have no lab check, as we found no usable measurement."}], "members": [{"member": "17.9°, Σ31 (651)[-111] symmetric tilt boundary", "r²SCAN": 0.45}, {"member": "21.8°, Σ21 (541)[-111] symmetric tilt boundary", "r²SCAN": 0.48}, {"member": "27.8°, Σ13 (431)[-111] symmetric tilt boundary", "r²SCAN": 0.54}, {"member": "38.2°, Σ7 (321)[-111] symmetric tilt boundary", "r²SCAN": 0.44}, {"member": "46.8°, Σ19 (532)[-111] symmetric tilt boundary", "r²SCAN": 0.51}, {"member": "60°, Σ3 (112)[1-10] symmetric tilt boundary", "r²SCAN": 0.42}]}]}